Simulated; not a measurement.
{"formula": "CoPd2Te6", "space_group": "P-31m", "property": "Bader charges", "method": {"name": "r²SCAN+rVV10, with Bader's analysis of the density", "program": "our DFT code", "known_error": "In our tests on over 100 crystals, our DFT code's and VASP's mean charges of an element differed by 0.01 e in the median, and by about 0.3 e at most, in perchlorates, where our DFT code's match a calculation with all the electrons."}, "notes": ["A Bader charge is not an oxidation state: in a salt it's usually smaller, and in an alloy it also counts how the atoms share the space.", "Our own script averages the atoms' charges, and gives any maximum of the density on a bond between two like atoms of a non-metal or metalloid to those atoms.", "Electrons between the atoms, as in an electride, count as an atom's unless the density has a maximum there.", "The values leave out spin–orbit coupling."], "structure": {"cell": {"a": 6.883, "c": 5.224}, "sites": [["Co", "1a", 0, 0, 0], ["Pd", "2c", "1/3", "2/3", 0], ["Te", "6k", 0.3166, 0, 0.2549]], "relaxed_in": "r²SCAN+rVV10", "starting_structure": "a guess, made by putting other elements into another crystal's structure, and relaxing or resizing it with learned potentials"}, "values": {"mean_charges_e": {"Co": 0.15, "Pd": -0.18, "Te": 0.03}, "mean_basin_volumes_Å3": {"Co": 12.1, "Pd": 18.4, "Te": 27.6}}, "ground_state": {"method": "r²SCAN+rVV10", "program": "our DFT code", "energy_above_hull_meV_per_atom": 0, "magnetic_order": "none"}, "run_times": {"this_property": ["Our DFT code, r²SCAN+rVV10 single point with Bader charges (9 atoms, 490 k-points): 34 s on 4 vCPUs (AMD EPYC)."]}}